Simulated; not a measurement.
{"property": "the segregation of a surface solute to a step, and its effect on the step's energy", "crystal": "fcc Ni", "terrace": "(111)", "step": "the B step (close-packed, with a triangular microfacet)", "guest": "Cd", "series": ["Solutes at the B step (close-packed, with a triangular microfacet) on Ni(111), by the guest", "Cd as a solute at steps, by the surface and its step"], "method": "Plane-wave PAW DFT in VASP 6.6.1, in r²SCAN+rVV10, PBEsol and RPBE, with the datasets Ni and Cd (made for PBE), a cutoff of 400 eV and 0.3 eV of first-order Methfessel–Paxton smearing, from which the energies are extrapolated to none. In rVV10, b is 11.95. PBEsol relaxed the atoms, keeping their symmetry, until no force passed 0.019 eV/Å, with rough real-space projectors and 12 k-points in the whole zone. Each method's energy is a single point on that structure, stretched to the method's own bulk lattice, on 20 k-points in PBEsol and as dense a mesh in the others. The host began ferromagnetic, with collinear spins. The guest began with no moment. The guest's moment is that within its PAW sphere, and is positive along the magnetisation. There is no spin–orbit, zero-point or thermal term. No reconstruction was tried, though some real faces and edges have one. The slab is a (332) vicinal face of 81 atoms, about 5 layers thick with its lowest 39 atoms held, whose terraces are 11.3 Å wide. It has one guest in each 7.3 Å along the steps. All sites share that cell and k-mesh, and the single points have a dipole correction.", "definitions": "The guest took the place of one Ni atom in the top layer: in the terrace's middle, in the step's edge, or in its foot, which is the lower terrace's first bare row. It was also added against the step, where the next row would begin, and in each sort of hollow in the terrace's middle. Those slabs have one more Ni atom, which is counted at the bulk metal's energy, as if it came from a kink. Deeper sites, kinks and pairs of guests weren't tried, and any of them may lie lower. The binding is the lowest energy in the terrace's middle less the lowest at the step, so a positive one means that the guest gathers at steps. The ratio of occupancies is the Boltzmann factor of that alone, for dilute guests in equilibrium. The change in the step's energy is for moving one guest from the terraces to each 7.3 Å of step. Distances are PBEsol's, with the edge and the terrace's plane taken at the unrelaxed sites, and neighbours' coordinates are along the step, across it towards the lower terrace, and up from the terrace.", "known_errors": "This method missed our check against 30 observations of whether a guest gathers at steps, which asked it to beat always guessing steps. The sign of r²SCAN+rVV10's binding was right in 27 of the 29 that it was run on, and PBEsol's and RPBE's in 28 of 30, exactly as many as by that guess. Every wrong sign was that of a binding within about 0.06 eV of zero, and r²SCAN+rVV10's for Fe in Pt compared unlike magnetic states. The test is weak: only two of the observed guests stay on terraces, several were seen as rows and not as single atoms, and it doesn't test the binding's size. Those counts are for our usual k-mesh. On a denser one, r²SCAN+rVV10's binding of S on Cu(100) goes from just under zero to 0.02 eV, which makes that sign wrong too. The cell's size is the largest numerical error that we found. In PBEsol tests of guests on Cu, Mo and Ru, terraces about 1.5 times as wide moved the binding by 0.01 to 0.12 eV, which is 5 to 40% of those over 0.1 eV. From five to seven layers, that of Cu in Mo ranged from 0.30 to 0.35 eV. From five to eight, that of In in Cu fell from 0.13 to 0.09 eV, though on a denser k-mesh only from 0.11 to 0.10. Denser meshes moved four guests' bindings by at most 0.02 eV (17%), but that of S on a thinner slab of Cu(100) from 0.03 to 0.06 eV. For 40 guests on Cu and Ag that we chose for their sensitivity to the mesh, one 1.4 times as dense each way as our usual one moved the bindings by a median of 0.03 eV and by at most 0.05 eV, and those over 0.1 eV by 4 to 30%. On Al, a mesh 1.7 times as dense each way as our usual one moved them by up to 0.05 eV, which took that of Ag from 0.25 to 0.20 eV (20%). Relaxing in each method moved those of In and O on Cu, which have no spin, by under 0.01 eV (5%). In r²SCAN+rVV10 it lowered that of Mo in Cu, whose moment differs between methods, by 0.03 eV (19%). Randomly moved starts found no lower site in four cases.", "binding_to_the_step_eV": {"r²SCAN+rVV10": 0.4, "PBEsol": 0.37, "RPBE": 0.33}, "agreement": "The methods agree on its sign, and their range is 19% of their mean.", "energies_relative_to_that_in_the_terrace_eV": {"in the edge": {"r²SCAN+rVV10": -0.4, "PBEsol": -0.37, "RPBE": -0.33}, "in the foot": {"r²SCAN+rVV10": 1.06, "PBEsol": 1.08, "RPBE": 0.99}, "added against the step": {"r²SCAN+rVV10": -0.3, "PBEsol": -0.28, "RPBE": -0.3}, "added on the terrace": {"r²SCAN+rVV10": 0.15, "PBEsol": 0.25, "RPBE": 0.03}}, "lowest_at_the_step": {"r²SCAN+rVV10": "in the edge", "PBEsol": "in the edge", "RPBE": "in the edge, or added against the step, within 0.05 eV"}, "check_of_the_k_mesh": "On the relaxations' mesh, which is about 1.5 times as coarse each way, PBEsol's binding changes by +7 meV (2%), and its energies relative to the terrace by up to 16 meV. The values' own mesh usually errs by much less.", "log10_of_the_ratio_of_the_best_step_site's_occupancy_to_the_best_terrace_site's": {"25 °C": {"r²SCAN+rVV10": 6.8, "PBEsol": 6.2, "RPBE": 5.6}, "200 °C": {"r²SCAN+rVV10": 4.3, "PBEsol": 3.9, "RPBE": 3.5}, "400 °C": {"r²SCAN+rVV10": 3.0, "PBEsol": 2.8, "RPBE": 2.5}}, "change_in_the_step's_energy_at_this_coverage_meV_per_ang": {"r²SCAN+rVV10": -55, "PBEsol": -50, "RPBE": -44}, "clean_step_energy_from_thicker_slabs_meV_per_ang": {"r²SCAN+rVV10": 170, "PBEsol": 170, "RPBE": 131}, "sites": [{"site": 1, "place": "in the terrace", "nearest_atoms": "6 Ni of the terrace at 2.59 to 2.60 Å and 3 Ni beneath the surface at 3.01 Å", "above_the_terrace's_plane_ang": 0.7, "energy_relative_to_that_in_the_terrace_eV": {"r²SCAN+rVV10": 0.0, "PBEsol": 0.0, "RPBE": 0.0}, "moment_muB": {"r²SCAN+rVV10": 0.0, "PBEsol": 0.0, "RPBE": 0.0}, "neighbours_from_the_guest_ang": ["Ni 2.49 -0.01 -0.73", "Ni -2.49 -0.01 -0.73", "Ni 1.25 -2.17 -0.70", "Ni -1.25 -2.17 -0.70", "Ni 1.25 2.16 -0.74", "Ni -1.25 2.16 -0.74", "Ni 1.21 0.69 -2.67", "Ni -1.21 0.69 -2.67", "Ni 0.00 -1.42 -2.66"]}, {"site": 2, "place": "in the edge", "nearest_atoms": "2 Ni of the edge at 2.57 Å, 2 Ni of the foot at 2.67 Å, 2 Ni of the terrace at 2.70 Å and 1 Ni beneath the surface at 2.82 Å", "beyond_the_edge_ang": 0.22, "above_the_edge_ang": 0.32, "energy_relative_to_that_in_the_terrace_eV": {"r²SCAN+rVV10": -0.4, "PBEsol": -0.37, "RPBE": -0.33}, "moment_muB": {"r²SCAN+rVV10": 0.0, "PBEsol": 0.0, "RPBE": 0.0}, "neighbours_from_the_guest_ang": ["Ni 2.51 -0.31 -0.42", "Ni -2.51 -0.31 -0.42", "Ni -1.23 0.53 -2.30", "Ni 1.23 0.53 -2.30", "Ni -1.23 -2.38 -0.36", "Ni 1.23 -2.38 -0.36", "Ni 0.00 -1.61 -2.31"]}, {"site": 3, "place": "in the foot", "nearest_atoms": "2 Ni of the terrace at 2.49 Å, 2 Ni of the edge at 2.50 Å, 2 Ni of the foot at 2.51 Å and 5 Ni beneath the surface at 2.63 to 2.76 Å", "beyond_the_edge_ang": 0.87, "above_the_edge_ang": -1.71, "energy_relative_to_that_in_the_terrace_eV": {"r²SCAN+rVV10": 1.06, "PBEsol": 1.08, "RPBE": 0.99}, "moment_muB": {"r²SCAN+rVV10": 0.0, "PBEsol": 0.0, "RPBE": 0.0}, "neighbours_from_the_guest_ang": ["Ni 1.28 2.11 -0.33", "Ni -1.28 2.11 -0.33", "Ni 1.30 -1.10 1.83", "Ni -1.30 -1.10 1.83", "Ni 2.50 -0.11 -0.20", "Ni -2.50 -0.11 -0.20", "Ni 1.25 -2.31 -0.25", "Ni -1.25 -2.31 -0.25", "Ni 1.24 0.55 -2.28", "Ni -1.24 0.55 -2.28", "Ni 0.00 -1.58 -2.27"]}, {"site": 4, "place": "added against the step", "nearest_atoms": "2 Ni of the terrace at 2.61 Å, 2 Ni of the edge at 2.67 Å and 1 Ni of the foot at 2.67 Å", "beyond_the_edge_ang": 2.26, "above_the_edge_ang": 0.19, "energy_relative_to_that_in_the_terrace_eV": {"r²SCAN+rVV10": -0.3, "PBEsol": -0.28, "RPBE": -0.3}, "moment_muB": {"r²SCAN+rVV10": 0.0, "PBEsol": 0.0, "RPBE": 0.0}, "neighbours_from_the_guest_ang": ["Ni -1.24 0.61 -2.22", "Ni 1.24 0.61 -2.22", "Ni -1.22 -2.36 -0.25", "Ni 1.22 -2.36 -0.25", "Ni 0.00 -1.53 -2.19"]}, {"site": 5, "place": "added on the terrace, in an hcp hollow", "nearest_atoms": "3 Ni of the terrace at 2.58 to 2.59 Å", "above_the_terrace's_plane_ang": 2.12, "energy_relative_to_that_in_the_terrace_eV": {"r²SCAN+rVV10": 0.15, "PBEsol": 0.25, "RPBE": 0.03}, "moment_muB": {"r²SCAN+rVV10": 0.0, "PBEsol": 0.0, "RPBE": 0.0}, "neighbours_from_the_guest_ang": ["Ni 0.00 1.43 -2.15", "Ni -1.25 -0.71 -2.15", "Ni 1.25 -0.71 -2.15"]}, {"site": 6, "place": "added on the terrace, in an fcc hollow", "nearest_atoms": "3 Ni of the terrace at 2.58 to 2.59 Å", "above_the_terrace's_plane_ang": 2.12, "energy_above_this_place's_lowest_in_the_relaxations_eV": {"PBEsol": 0.0}, "moment_muB": {"PBEsol": 0.0}}], "clean_slab_in_PBEsol": {"atom_of_the_terrace": {"neighbours_within_2.9_ang": 9, "filled_d_states'_centre_relative_to_the_Fermi_level_eV": -1.81}, "atom_of_the_foot": {"neighbours_within_2.9_ang": 11, "filled_d_states'_centre_relative_to_the_Fermi_level_eV": -2.02}, "atom_of_the_edge": {"neighbours_within_2.9_ang": 7, "filled_d_states'_centre_relative_to_the_Fermi_level_eV": -1.69}}, "bulk_lattices_ang": {"r²SCAN+rVV10": {"a": 3.47}, "PBEsol": {"a": 3.462}, "RPBE": {"a": 3.554}}, "bulk_moments_muB": {"r²SCAN+rVV10": 0.73, "PBEsol": 0.63, "RPBE": 0.66}, "run_times": ["r²SCAN+rVV10 fit of a bulk lattice, in VASP (1 atoms): 470 s on 16 vCPUs (AMD EPYC).", "PBEsol fit of a bulk lattice, in VASP (1 atoms): 123 s on 16 vCPUs (AMD EPYC).", "RPBE fit of a bulk lattice, in VASP (1 atoms): 62 s on 16 vCPUs (Intel Xeon).", "PBEsol relaxation of a slab, in VASP, which ended unfinished (27 atoms): 1,734 s on 16 vCPUs (Intel Xeon).", "PBEsol relaxation of a slab, in VASP (27 atoms): 372 s on 16 vCPUs (AMD EPYC).", "PBEsol relaxation of a slab, in VASP, 6 runs (81 to 82 atoms): 1,525 to 4,017 s each on 32 vCPUs (AMD EPYC, Intel Xeon).", "PBEsol single point of a slab, in VASP, 7 runs (81 to 82 atoms): 4,206 to 8,012 s each on 32 vCPUs (AMD EPYC).", "r²SCAN+rVV10 single point of a slab, in VASP, 5 runs (81 to 82 atoms): 5,249 to 9,223 s each on 32 vCPUs (AMD EPYC).", "RPBE single point of a slab, in VASP, 5 runs (81 to 82 atoms): 3,657 to 8,118 s each on 32 vCPUs (AMD EPYC, Intel Xeon)."]}